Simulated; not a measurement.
{"series": "Adsorption of the methylaluminium chlorides on hydroxylated bixbyite In₂O₃(111), with 3.4 bridging OH per nm²", "what_changes": "the number of Cl", "about": "These values are gathered from the members' own records, and the series may have further members that aren't given here. A pair of members is compared in the methods that have both. The methods disagree on it if two put it in opposite orders, each by more than any stated margin, and it's otherwise too close to tell if one is within that margin. Signs are counted likewise. A percentage is null where the mean size is within the margin. Agreement between methods doesn't show that they're right.", "quantities": [{"quantity": "adsorption energy, in eV", "methods_and_checks": ["Plane-wave PAW DFT, with one adsorbate in a periodic slab's cell. A learned potential proposed the poses, r²SCAN+rVV10 relaxed the best, and the other functionals took its lowest structure, which they relaxed again on metals and left as it was elsewhere, so another form may be lower in them. Each value is for the lowest structure found in which the adsorbate stays whole, counted from the clean slab and the free adsorbate, and is negative for binding. A member that reacted in every start, or in effect in its lowest structure, is missing. Reactions weren't searched for and no barrier was calculated, so a member with no remark on a lower product may be only metastable too. Members can also differ in their cell, as each one's coverage shows, and unlike surfaces in their slab's thickness and in how fully they're ended."], "members": [{"member": "AlMe3", "note": "0.6 per nm²; Al bonded to the surface's O at 1.84 Å; counted from the monomer, though its vapour can be largely dimers; the search also met a lower product of a reaction, at -2.59 eV in r²SCAN+rVV10; that product may have a partly filled band, so its energy may depend more than usual on the coverage; its class is unchecked against measurements; its own record has a doubt", "r²SCAN+rVV10": -2.19, "rev-vdW-DF2": -1.73, "RPBE-D3": -1.59, "HSE06-D3": -2.24, "ωB97M-V": -2.2}, {"member": "AlMe2Cl", "note": "0.6 per nm²; Al bonded to the surface's O at 1.81 Å; counted from the monomer, though its vapour can be largely dimers; the search also met a lower product of a reaction, at -2.85 eV in r²SCAN+rVV10; that product may have a partly filled band, so its energy may depend more than usual on the coverage; its class is unchecked against measurements; its own record has a doubt", "r²SCAN+rVV10": -2.72, "rev-vdW-DF2": -2.28, "RPBE-D3": -2.12, "HSE06-D3": -2.82, "ωB97M-V": -2.76}, {"member": "AlCl3", "note": "0.6 per nm²; Al bonded to the surface's O at 1.76 Å, hydrogen-bonded; counted from the monomer, though its vapour can be largely dimers; the search also met a lower product of a reaction, at -3.80 eV in r²SCAN+rVV10; its class is unchecked against measurements", "r²SCAN+rVV10": -3.27, "rev-vdW-DF2": -2.82, "RPBE-D3": -2.66, "HSE06-D3": -3.43, "ωB97M-V": -3.32}], "agreement": {"margin": 0.05, "all methods": {"on_each_member's_sign": {"agree": 3, "disagree": 0}, "on_each_pair's_order": {"agree": 3, "disagree": 0}}, "rev-vdW-DF2 against r²SCAN+rVV10": {"on_each_member's_sign": {"agree": 3, "disagree": 0}, "on_each_pair's_order": {"agree": 3, "disagree": 0}, "mean_difference": 0.45, "mean_absolute_difference_as_percent_of_the_mean_size": 16.5, "mean_absolute_difference_in_changes_between_members_as_percent_of_their_mean_size": 1.9}, "RPBE-D3 against r²SCAN+rVV10": {"on_each_member's_sign": {"agree": 3, "disagree": 0}, "on_each_pair's_order": {"agree": 3, "disagree": 0}, "mean_difference": 0.603, "mean_absolute_difference_as_percent_of_the_mean_size": 22.1, "mean_absolute_difference_in_changes_between_members_as_percent_of_their_mean_size": 0.9}, "HSE06-D3 against r²SCAN+rVV10": {"on_each_member's_sign": {"agree": 3, "disagree": 0}, "on_each_pair's_order": {"agree": 3, "disagree": 0}, "mean_difference": -0.103, "mean_absolute_difference_as_percent_of_the_mean_size": 3.8, "mean_absolute_difference_in_changes_between_members_as_percent_of_their_mean_size": 10.2}, "ωB97M-V against r²SCAN+rVV10": {"on_each_member's_sign": {"agree": 3, "disagree": 0}, "on_each_pair's_order": {"agree": 3, "disagree": 0}, "mean_difference": -0.0333, "mean_absolute_difference_as_percent_of_the_mean_size": 1.2, "mean_absolute_difference_in_changes_between_members_as_percent_of_their_mean_size": 3.7}}}]}